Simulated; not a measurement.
{"film": "amorphous Ga–Zn oxide (Ga:Zn = 2:1)", "defect": "a doubly ionised oxygen vacancy", "series": "Oxygen vacancies in whole cells of amorphous In–Ga–Zn oxides, from film to film", "method": "Plane-wave PAW DFT in our DFT code, at the one k-point (¼, ¼, ¼) and at the film's own fixed lattice. r²SCAN found the structures, with the middle of a smooth cutoff at 330 eV in the searches and then at 540 eV. HSE06, DD-PBE0 and HISS are single points at those structures, at 510 eV. DD-PBE0 has 1/ε∞ = 0.313 of exact exchange, by the film's calculated ε∞, and HISS is a double range-separated hybrid. An even number of electrons was relaxed without spin, and then tested for a lower magnetic state in r²SCAN, but not in the hybrids. \"HSE06, relaxed\" has each structure converged again in HSE06. The search alone was at the k-point (½, ½, ½). A site is named by the metals about its O in the perfect film. A vacancy's site is the O's place that is left over when all O are matched to those by the least movement. The vacancy was relaxed at every O, and again with each near O halfway into it. Further starts came from a learned potential, which relaxed nine hard shakes at every O, and annealed the 16 lowest sites for 16 ps at up to 900 K. The neutral vacancy was relaxed at every O and about the lowest ionised forms, with metals drawn together, but had no anneal of its own, which may raise the level. A neutral form counts only if it keeps its electrons, though one that gives them to the conduction band may lie lower. A minimum or a hop wasn't kept if its atoms that move over 0.5 Å (16 or more, for a neutral form) form a chain across the cell, and so join their own images. A glass can relax for good when it's disturbed. So at low or limiting minima the defect was undone and the film relaxed, and any gain of over 0.05 eV was added back there, and at each minimum that is nearer to that film than to the first. That test can miss a gain, so a low site may still owe some of its depth to one. It can also find a gain that a form hadn't taken, which puts that form too high. A vacancy's O was put back in its own place and in other holes, 24 of them for the lowest sites. Hops between those minima were then tried in rounds, the likeliest to carry the flow first, by nudged elastic bands, and each saddle was converged and relaxed down both sides. It gets the lesser of their gains, and lies no lower than either. A converged elastic band also joins its own ends, at its top, and a low one that failed to was run longer, with twice the images. A band can step over a narrow saddle or a gain, or pass through a minimum or a hop that spans the cell, and so may join its ends too low. A minimum's chain across the cell was counted from the first film. But once the search had ended, up to two refused minima of charge +2 were tested further, if they lay over 0.05 eV under the lowest and had no chain as counted from a film that had relaxed for good. Each was kept if it stayed that low after more tests for a gain, and also after allowing for its change against plain vacancies in a cell four times as large. A gain that those tests found was also added back at any kept minimum that is nearer to its film than to every earlier one. The long-range barrier is the top of the lowest way that was found from a site to its own periodic image, over the cell's lowest site, without the zero-point energy. The diffusivity D is that of one defect in equilibrium on the whole periodic network, as the mean of three axes. The search aims at the lowest way in any direction, so D is often that of one channel, which repeats from cell to cell. Rates are from harmonic transition-state theory with quantum modes and no thermal expansion, times Skodje and Truhlar's tunnelling factor for a parabolic barrier. A prefactor is one saddle's rate divided by exp(−barrier/kT), so it includes the zero-point energy, which the barrier leaves out. Every method's rate has r²SCAN's prefactor, in which any other mode within 15 cm⁻¹ of zero counts as 15. The modes are the whole cell's, at the search's settings. A site's share of the time includes its vibrations' free energy, and a rate from the lowest site counts only for that site's share. Only the sites and saddles that matter most were converged at 540 eV, and have their own hybrids and modes. The rest keep the search's energies, moved as those moved on average, though a hybrid can reorder them by a few tenths of an eV. A linear fit of ours, of the hybrids' energies to interatomic distances, then picked any further minima of charge +2 that a hybrid might put under the lowest, and up to three of those were converged too. One was passed over if it lay in another relaxed film, or if its own or a neighbour's undoing showed a gain in r²SCAN, or by that fit one of over half its depth in a hybrid. No value is the fit's. It also picked saddles to converge, where their assumed heights made a hybrid's way across seem too low or too high. A step's free energy is never taken as lower than that of either end. Where unconverged minima more than halved D in that way, the weightiest were converged too. A missed hop would make D too low, and a missed deeper site too high. A real film also has rarer and deeper sites than one cell, and other defects that trap, so fewer defects should move more slowly there. A formation energy has the Fermi level at the same method's conduction edge, with the atoms at rest, counts O from ½O₂ and H from ½H₂, and has Kumagai and Oba's correction for a charge's images, as the mean over the cell's converged structures at that charge. The level is the Fermi level at which the lowest forms that were found at the two charges tie, wherever they lie in the cell. It's counted from that edge, so one in the gap is negative. D is the vacancy's, as the net flow of O that it carries, and not a tracer's. D at the edge is for the Fermi level at the conduction edge, if the ionised vacancy freely becomes the cell's lowest neutral one, which is assumed not to move. That one's hops would raise it, and a lower neutral form would lower it. It leaves out the charge +1, and the change in vibrations between those two. In, Ga and Zn count as bonded to O within 2.65, 2.35 and 2.5 Å, and to H within 2.45, 2.2 and 2.25. A bond to O is broken or made if it passes that by 0.15 Å on both sides.", "film's_making": "The film is modelled by 8 cubic, periodic and stoichiometric cells of 168 atoms, with no surface and no hydrogen of their own. A learned potential cooled each from a melt, at 10 K/ps from 1,900 to 700 K, at no pressure. r²SCAN relaxed the cells to zero pressure, though a cube keeps a shear stress of about 1 GPa, and aged them: it put a vacancy (neutral, and +2) or a proton at each O, or a hydride beside each metal atom, relaxed, undid that and relaxed again, and kept any form that was over 0.04 eV lower with no O–O or metal–metal bond. A wider search can still find lower ones. A sputtered or ALD film isn't made so, and its structure may differ.", "known_errors": "An ionised vacancy's change fills much of so small a cell, so one cell's figures are rough. In six cells of different compositions, r²SCAN's search went on with more starts at every O, about 65% more hops and a longer anneal at 1,000 K. That found a lower way across in three, by 0.10 to 0.32 eV, and moved the barrier by 0.13 eV (root mean square; 9%) and D at 300 °C by 0.9 of a decade. In 12 cells the lowest site and the two weightiest saddles were converged again in a cell eight times as large, in r²SCAN at the lower cutoff and with no new search. The heights of 19 saddles moved by 0.27 eV (root mean square; 19% of the mean barrier), and by up to 0.8, while 5 didn't converge. None of those cells was of lowered density. A minimum that is nearer to several relaxed films than to the first takes the greatest of their gains, which may be too much. At the search's own sites every method takes r²SCAN's gain, which the lowest has in about a third of the cells. Some of a site's depth in a hybrid may be a gain of the film's that r²SCAN lacks. The remaining tests were of single hops in such films. At the full cutoff and with opposite finite differences, 12 hops' r²SCAN prefactors moved by 0.08 of a decade (root mean square; 20%), but the harmonic approximation itself wasn't tested. At the same structures, 31 r²SCAN barriers differed in VASP by 0.05 eV (root mean square; 6%). Against the RPA at the same structures, 36 barriers of defects with H were on average 12% lower in r²SCAN, and 7 to 8% in HSE06 and DD-PBE0, while HISS's scattered by 12%. For 24 of bare vacancies, the root mean square difference was 5% in HSE06 and DD-PBE0, 10% in r²SCAN and 14% in HISS.", "lab_check": "We found no measured barrier or rate that is known to be this defect's, so these values are unchecked. Models of films' anneals and transistors' drift that were built on like calculations have missed their tests against measurements.", "cell": {"name": "cell 8", "atoms": "Ga48 Zn24 O96", "side_Å": 12.94, "film's_density_g/cm³": 5.08, "defects_per_cm³": "5e+20"}, "search": "721 relaxations and 613 tried hops gave 534 minima and 302 saddles that were kept. Of those, 7 sites and 7 tops were converged at 540 eV and kept, which in r²SCAN at 300 °C have 95% of the defect's time and 99% of the resistance. The main ones are given.", "lowest_sites": [{"site": "O 101 (Ga3)", "film's_change": {"furthest_move": "Zn by 1.42 Å", "move_over_0.5_Å": "5 Zn, 7 O and 3 Ga", "bonds_broken": "3 Ga–O and 5 Zn–O", "bonds_made": "3 Ga–O and 6 Zn–O"}, "over_the_lowest_eV": {"r²SCAN": 0.0, "HSE06": 0.0, "DD-PBE0": 0.03, "HISS": 0.07, "HSE06, relaxed": 0.01}, "share_of_the_defect's_time_in_r²SCAN": {"100 °C": "44%", "400 °C": "16%"}, "notes": ["Here or in a minimum beside it the film itself has relaxed for good, for which 0.25 eV, from the search, was added to every method's energy."]}, {"site": "O 101 (Ga3)", "film's_change": {"furthest_move": "Zn by 1.36 Å", "move_over_0.5_Å": "4 Zn, 4 O and 3 Ga", "bonds_broken": "3 Ga–O and 4 Zn–O", "bonds_made": "3 Ga–O and 5 Zn–O"}, "over_the_lowest_eV": {"r²SCAN": 0.01, "HSE06": 0.0, "DD-PBE0": 0.0, "HISS": 0.0, "HSE06, relaxed": 0.0}, "share_of_the_defect's_time_in_r²SCAN": {"100 °C": "32%", "400 °C": "17%"}, "notes": ["Here or in a minimum beside it the film itself has relaxed for good, for which 0.25 eV, from the search, was added to every method's energy."]}], "lowest_way_across_in_r²SCAN": {"steps": 8, "sites": "O 147 (Ga2Zn), O 101 (Ga3), O 75 (GaZn3), O 93 (GaZn2), O 87 (Ga3), O 147 (Ga2Zn)"}, "limiting_steps": [{"step": "O moves into the vacancy", "top": "a saddle", "sites": ["GaZn2", "GaZn3"], "O_moves_Å": 1.67, "film's_change": {"furthest_move": "O by 1.67 Å", "move_over_0.5_Å": "1 O and 1 Zn", "bonds_broken": "1 Zn–O", "bonds_made": "1 Ga–O"}, "moving_O's_metals": "Zn at 1.81 Å (4 O), Zn at 1.84 Å (4 O)", "atoms_within_3.5_Å_of_the_moving_O_xyz": "O 0.00 0.00 0.00; Zn 1.20 -0.81 -1.09; Zn -0.12 0.95 1.58; Ga -1.52 -1.83 1.07; O -1.93 -0.25 2.02; O -2.60 -1.06 -0.31; Zn 0.74 2.51 -1.63; O -2.41 2.04 0.25; O -0.08 -2.48 2.08; O 0.99 0.19 3.09; O 1.32 -0.68 -3.02; Ga -3.28 0.44 0.68; O 2.66 -2.05 -0.62", "imaginary_wavenumber_cm⁻¹": 186, "over_the_lowest_site_eV": {"r²SCAN": 1.4, "HSE06": 1.4, "DD-PBE0": 1.41, "HISS": 1.49, "HSE06, relaxed": 1.4}, "prefactor_from_r²SCAN's_lowest_site_THz": {"100 °C": 4.7, "200 °C": 5.4, "300 °C": 5.8, "400 °C": 6.0}, "share_of_the_network's_resistance_in_r²SCAN": {"100 °C": "24%", "400 °C": "55%"}, "notes": ["Here or in a minimum beside it the film itself has relaxed for good, for which 0.25 eV, from the search, was added to every method's energy."]}, {"step": "the film rearranges about the defect", "top": "a saddle", "sites": ["Ga3"], "O_moves_Å": 1.26, "film's_change": {"furthest_move": "O by 1.26 Å", "move_over_0.5_Å": "4 O and 1 Ga", "bonds_broken": "4 Ga–O", "bonds_made": "3 Ga–O"}, "moving_O's_metals": "Ga at 1.89 Å (4 O), Zn at 1.96 Å (3 O), Zn at 1.96 Å (4 O)", "atoms_within_3.5_Å_of_the_moving_O_xyz": "O 0.00 0.00 0.00; Ga -1.13 1.33 0.74; Zn 0.99 -0.59 1.59; Zn -0.81 -1.65 -0.68; Ga 2.05 0.82 -1.31; O 1.24 2.27 -0.45; O -0.16 2.10 2.12; O -1.87 -2.23 0.84; O 2.59 -1.36 0.97; O 0.71 -2.87 -1.01; O -2.80 0.66 1.22; O 0.10 -0.34 3.18; Ga 2.40 -2.20 -0.70; O -2.01 -1.55 -2.17; O 2.74 -0.84 -1.90", "imaginary_wavenumber_cm⁻¹": 43, "over_the_lowest_site_eV": {"r²SCAN": 1.51, "HSE06": 1.48, "DD-PBE0": 1.56, "HISS": 1.76}, "prefactor_from_r²SCAN's_lowest_site_THz": {"100 °C": 68.0, "200 °C": 60.0, "300 °C": 57.0, "400 °C": 55.0}, "share_of_the_network's_resistance_in_r²SCAN": {"100 °C": "31%", "400 °C": "17%"}, "sets_the_barrier_in": ["r²SCAN", "HSE06", "DD-PBE0", "HISS", "HSE06, relaxed"], "notes": ["Here, a run in relaxed HSE06 failed."]}, {"step": "O moves into the vacancy", "top": "a saddle", "sites": ["Ga3", "Ga3"], "O_moves_Å": 2.1, "film's_change": {"furthest_move": "O by 2.10 Å", "move_over_0.5_Å": "3 O", "bonds_broken": "2 Ga–O and 1 Zn–O", "bonds_made": "1 Ga–O and 1 Zn–O"}, "moving_O's_metals": "Ga at 1.78 Å (4 O), Ga at 1.79 Å (5 O)", "atoms_within_3.5_Å_of_the_moving_O_xyz": "O 0.00 0.00 0.00; Ga 0.95 -1.50 0.17; Ga -1.64 0.71 0.08; O -0.84 2.46 -0.50; O 1.52 -1.49 -1.59; Ga 0.46 -0.50 -2.78; O -2.70 -0.87 0.42; O 2.11 -1.21 1.60; O -1.98 1.18 1.90; Ga -0.55 1.08 2.99; O -0.97 0.68 -3.03; Ga 0.30 3.19 0.71; O 0.49 -3.29 0.53", "imaginary_wavenumber_cm⁻¹": 142, "over_the_lowest_site_eV": {"r²SCAN": 1.56, "HSE06": 1.57, "DD-PBE0": 1.66, "HISS": 1.87, "HSE06, relaxed": 1.57}, "prefactor_from_r²SCAN's_lowest_site_THz": {"100 °C": 340.0, "200 °C": 280.0, "300 °C": 260.0, "400 °C": 240.0}, "share_of_the_network's_resistance_in_r²SCAN": {"100 °C": "28%", "400 °C": "6%"}}], "long-range_barrier_eV": {"r²SCAN": 1.51, "HSE06": 1.49, "DD-PBE0": 1.56, "HISS": 1.76, "HSE06, relaxed": 1.49}, "its_range_across_methods": {"eV": 0.27}, "that_barrier_plus_the_lowest_site's_formation_energy_eV": {"r²SCAN": 4.66, "HSE06": 5.06, "DD-PBE0": 6.34, "HISS": 6.36, "HSE06, relaxed": 5.09}, "plainly_relaxed_vacancies_over_the_lowest_site_in_r²SCAN_eV": {"least": 0.27, "median": 1.88}, "level_(+2/0)_between_the_lowest_forms,_from_the_conduction_edge_eV": {"r²SCAN": -0.22, "HSE06": -0.5, "DD-PBE0": -1.04, "HISS": -0.82, "HSE06, relaxed": -0.52}, "diffusivity": {"100 °C": {"log10_of_D_in_cm²/s": {"r²SCAN": -21.5, "HSE06": -21.5, "DD-PBE0": -21.9, "HISS": -24.8, "HSE06, relaxed": -21.5}, "range_in_decades": 3.3, "log10_of_D_at_the_edge": {"r²SCAN": -27.1, "HSE06": -34.7, "DD-PBE0": -49.7, "HISS": -46.5, "HSE06, relaxed": -35.1}}, "200 °C": {"log10_of_D_in_cm²/s": {"r²SCAN": -17.4, "HSE06": -17.4, "DD-PBE0": -17.7, "HISS": -19.9, "HSE06, relaxed": -17.3}, "range_in_decades": 2.6, "log10_of_D_at_the_edge": {"r²SCAN": -21.6, "HSE06": -27.6, "DD-PBE0": -39.4, "HISS": -36.8, "HSE06, relaxed": -27.9}}, "300 °C": {"log10_of_D_in_cm²/s": {"r²SCAN": -14.8, "HSE06": -14.8, "DD-PBE0": -15.0, "HISS": -16.8, "HSE06, relaxed": -14.7}, "range_in_decades": 2.1}, "400 °C": {"log10_of_D_in_cm²/s": {"r²SCAN": -13.0, "HSE06": -13.0, "DD-PBE0": -13.2, "HISS": -14.6, "HSE06, relaxed": -12.9}, "range_in_decades": 1.7, "log10_of_D_at_the_edge": {"r²SCAN": -15.5, "HSE06": -19.8, "DD-PBE0": -28.1, "HISS": -26.1, "HSE06, relaxed": -20.0}}}, "Arrhenius_fit_of_D": {"activation_energy_eV": {"r²SCAN": 1.42, "HSE06": 1.41, "DD-PBE0": 1.44, "HISS": 1.69, "HSE06, relaxed": 1.42}, "log10_of_D0_in_cm²/s": {"r²SCAN": -2.3, "HSE06": -2.4, "DD-PBE0": -2.4, "HISS": -1.9, "HSE06, relaxed": -2.2}}, "notes": ["The defect was undone at 39 minima of charge +2, and gains of up to 0.65 eV were added back at 91 of all 534. Without that, r²SCAN's barrier in the search would be 1.99 eV and not 1.51.", "In relaxed HSE06 the barrier rests on a top that has only its HSE06 single point, moved as the others' were.", "At 1 of the converged sites and tops the run in relaxed HSE06 failed or moved away, so the HSE06 single point stands in, plus the others' mean change on relaxing."], "run_times": ["rough r²SCAN relaxations of a search, in our DFT code, 139 runs (168 atoms): 52 to 2,045 s each on 4 vCPUs (AMD EPYC, Intel Xeon).", "rough r²SCAN searches for saddles, from guesses or nudged elastic bands, with their descents, in our DFT code, 495 runs (167 atoms): 73 to 5,042 s each on 4 vCPUs (AMD EPYC, Intel Xeon).", "rough r²SCAN nudged elastic bands with twice the images, and their saddles and descents, in our DFT code, 2 runs (167 atoms): 485 to 1,899 s each on 8 vCPUs (AMD EPYC, Intel Xeon).", "rough r²SCAN searches for saddles, from guesses or nudged elastic bands, with their descents, in our DFT code, 92 runs (167 atoms): 49 to 2,898 s each on 8 vCPUs (AMD EPYC, Intel Xeon).", "rough r²SCAN searches for saddles, from guesses or nudged elastic bands, with their descents, in our DFT code, 26 runs (167 atoms): 13 to 72 s each on one H100.", "rough r²SCAN nudged elastic bands with twice the images, and their saddles and descents, in our DFT code (167 atoms): 57 s on one H100.", "rough r²SCAN relaxations of a search, in our DFT code, 8 runs (168 atoms): 9 to 24 s each on one H100.", "r²SCAN relaxation and single point, in our DFT code, 7 runs (167 atoms): 12 to 19 s each on one H100.", "single points in HSE06, DD-PBE0, HISS, with the search for lower states, in our DFT code, 14 runs (167 atoms): 36 to 67 s each on one H100.", "HSE06 relaxation and single point, in our DFT code, 7 runs (167 atoms): 19 to 33 s each on one H100.", "the whole cell's rough r²SCAN force constants, by finite differences, in our DFT code, 14 runs (167 atoms): 104 to 135 s each on one H100.", "r²SCAN saddle search and single point, in our DFT code, 7 runs (167 atoms): 13 to 24 s each on one H100.", "HSE06 saddle search and single point, in our DFT code, 6 runs (167 atoms): 23 to 29 s each on one H100.", "the molecule O₂ in each method, in our DFT code (2 atoms): 43 s on one H200."]}